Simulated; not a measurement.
{"formula": "MnIn5", "space_group": "I4/mcm", "property": "magnetic ground state among collinear orders", "method": {"name": "r²SCAN", "program": "dft", "known_error": "On metals of V to Ni other than oxides and halides in our tests, it told rightly whether a magnet has a net moment or is an antiferromagnet in 82 of 96, made strong magnets' net moments 14% too large on average, and gave moments to 13 of 22 that have no magnetic order. Its competing phases and elements may have used any of our builds. Put on one zero, their energies agreed within 0.13 meV per atom in nine of ten, but about one magnetic run in fifty ended in another state."}, "notes": ["The moments are spins alone, and a site's is that within a sphere whose radius is about 0.4 of its atom's shortest bond.", "A label such as In1 counts that element's sites, in the structure's order.", "Plain r²SCAN's moments in the antiferromagnetic metals that we tested were about right where the measured ones are large, but 1 to 2 μB too high where those are about 2 μB or less. Plain r²SCAN also gives moments, small or large, to many metals that have no magnetic order."], "caution": "Some of these results are doubtful; see the notes after them.", "structure": {"cell": {"a": 7.22, "c": 11.103}, "sites": [["Mn", "4a", 0, 0, 0.25], ["In", "4c", 0, 0, 0], ["In", "16l", 0.154, 0.654, 0.1423]], "relaxed_in": "r²SCAN", "starting_structure": "a guess, made by putting other elements into a known structure and scaling its cell"}, "values": {"magnetic_order": "antiferromagnetic", "kind_of_order_is_decided_in_this_method": true, "net_moment_μB_per_formula_unit": 0.0, "site_moments_μB": {"Mn": [3.82, -3.82], "In1": [0.05, -0.05]}, "list_of_orders": [{"order": "the ground state's order (spins opposed in all of the Mn–Mn pairs at 5.04 Å and none at 5.70 Å)", "energy_meV_per_magnetic_atom": -95}, {"order": "spins opposed in half of the Mn–Mn pairs at 5.04 Å and none at 5.70 Å", "energy_meV_per_magnetic_atom": -54}, {"order": "spins opposed in half of the Mn–Mn pairs at 5.04 Å and all at 5.70 Å", "energy_meV_per_magnetic_atom": -53}, {"order": "spins opposed in half of the Mn–Mn pairs at 5.04 Å and half at 5.70 Å", "energy_meV_per_magnetic_atom": -46}, {"order": "parallel spins", "energy_meV_per_magnetic_atom": 0}]}, "ground_state": {"method": "r²SCAN", "program": "dft", "energy_above_hull_meV_per_atom": 21}, "notes_on_the_results": {"notes": ["By their coarse meshes of k-points, the list's energies can be several meV off.", "Spins are opposed in all of the Mn–Mn pairs at 5.11 Å and in none at 5.55 Å. The spins form alternating (100) layers, 3.6 Å apart.", "This is the lowest state found from seven collinear starts. The list's distances and energies, per Mn, are from rougher runs with fewer k-points, on the structure relaxed from parallel spins. With the two compared states relaxed and with the full k-points, this state lies 106 meV per Mn below parallel spins. The list leaves out further states, from −15.2 up."]}}